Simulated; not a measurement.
{"reaction": "Ru(dmpd)2 + HCl → Ru(dmpd)Cl + Hdmpd", "what": "Protolysis in the gas: the Cl of HCl takes the place of dmpd on Ru, and that leaves with its H.", "abbreviations": {"dmpd": "2,4-dimethylpentadienyl, C7H11", "Hdmpd": "2,4-dimethyl-1,3-pentadiene, C7H12"}, "about": "One reaction of two uncharged molecules in the gas. The first is a precursor for atomic layer or chemical vapour deposition, a fragment of one or the product of its earlier exchanges, and the other a co-reactant, etchant, by-product or radical that it may meet. Such reactions run where doses overlap, and are only analogues of those on a surface. The reaction was listed by rule, so the same pair may react faster in another way, and its molecules may never have been made. Each is taken as a monomer, though some, such as BH3 and many of Al's, dimerise. Formulas show which atoms are joined, and no multiple bonds.", "method": {"program": "PySCF 2.15.1, in Gaussian basis sets with density fitting. Elements beyond Kr have scalar-relativistic core potentials, and lighter ones no relativity.", "search": "The learned potential OrbMol-v2 searched each molecule's shapes, conformers and spins. It sought the path from random guesses with the bonds half made, and by drawing the free molecules together, and followed each saddle down on both sides. Isomers of one complex are taken to interconvert freely.", "structures": "The lowest few forms of each molecule and the lowest path's saddles were relaxed in ωB97X-D3(BJ), in def2-TZVP with def2-SVP on C and H. So were that path's intermediates, and the reactants' complex and the deepest one where the potential binds them by over 34 kJ/mol, in one whole spin. That functional also gave the harmonic vibrations (by finite differences), the dipoles, the Mayer bond orders and the Hirshfeld charges, whose free atoms are spherical, spin-restricted Hartree–Fock ones.", "energies": "Single points on those structures in def2-TZVPD, with no counterpoise correction. ωB97M-V is the main method, and each molecule has the spin that is lowest in it. Open shells are unrestricted, and so is a singlet saddle, pair's complex or molecule with a partly filled d shell, where ωB97X-D3(BJ) finds that lower. Those states were tested for stability only in that functional, from which the others start. The d⁰ molecules of Cr, Ru and Os were tested too, unless a doubt says otherwise, but are taken as open shells only where all four functionals prefer that by 8 kJ/mol or more, since exact exchange favours it. Other singlet molecules are restricted and untested. r²SCAN has no exact exchange, and usually puts barriers too low. Spin–orbit coupling is left out, but for the levels of free O, OH and halogen atoms, which are from separate first-order PBE0 runs in our DFT code.", "thermal_terms": "Ideal gases at 1 bar, of rigid rotors with unscaled harmonic vibrations, each in one conformer. The entropy of modes under about 100 cm⁻¹ is damped by Grimme's formula. All the methods share these terms.", "rates": "Transition-state theory from the free reactants over each saddle, with Eckart's tunnelling. That is in series with their meeting, as hard spheres 5 Å across, and with the products' parting, by detailed balance with such a meeting (or for a single product, with its falling apart at kT/h). They're forward rates, in the limit of high pressure, with any complex in a steady state. An error of 10 kJ/mol changes one eightfold at 300 °C. The shared entropies' error can be tenfold too, and isn't in the spread."}, "known_errors": ["Against measurements on small molecules, ωB97M-V missed three of our five marks. Its reaction enthalpies are off by 7 kJ/mol on average (8%) in 27 cases with no transition metal, which passed, and by 20 (24%) in 14 with one, which missed. Its 16 rates of abstraction are off threefold on average, which passed. Its 12 other rates are off twentyfold, and their changes between like cases by 106%, which missed. The worst are its only two of transition metals: Ti(NMe2)4 with NH3 is ten million times too slow, for no known reason, and Fe(CO)4 with H2, which changes spin, 20,000 times too fast. Its 20 activation energies are off by 7 kJ/mol (42%), which missed. In that order CCSD(T), which lacks that Ti case, is off by 6%, 16%, elevenfold, eightfold and 21%. Four more cases have no calculated rate. Nearly all the rates are of silanes and germanes, and none is of Mo, W, Ru, Rh or Ir, nor of an exchange between centres, a silylation, an addition to an oxo or a transfer of O.", "In 47 random cases with a rate, most of them small, a separate search from other random starts gave one over ten times higher in 1 (2%), by 300,000 times, and over ten times lower in 2.", "DFT refines only the potential's lowest saddle for a stage, unless that fails. "], "molecules": {"Ru(dmpd)2": {"spin": "singlet", "reacting_bonds": ["Ru–C 2.15 Å, order 0.51; summed over that group's 5 donor atoms, 2.79"], "charges_e": ["Ru +0.38"], "dipole_D": 2.13, "symmetry_number": 2}, "HCl": {"spin": "singlet", "reacting_bonds": ["H–Cl 1.28 Å, order 0.99"], "dipole_D": 1.26, "symmetry_number": 1}, "Ru(dmpd)Cl": {"spin": "singlet", "reacting_bonds": ["Ru–Cl 2.25 Å, order 0.87"], "charges_e": ["Ru +0.37"], "dipole_D": 5.03, "symmetry_number": 1}, "Hdmpd": {"spin": "singlet", "reacting_bonds": ["H–C 1.10 Å, order 0.96"], "dipole_D": 0.53, "symmetry_number": 1}}, "reaction_enthalpy_at_298_K_kJ_mol": {"ωB97M-V": 79.1, "PW6B95-D3(BJ)": 69.5, "PBE0-D3(BJ)": 73.5, "r²SCAN-D4": 70.6, "range": "9.6 kJ/mol, 13% of their mean size", "signs": "agree"}, "of_which_zero_point_kJ_mol": 4.3, "reaction_entropy_at_298_K_J_mol_K": 100.6, "ωB97M-V_reaction_free_energy_at_1_bar_kJ_mol": {"100 °C": 42.1, "200 °C": 33.1, "300 °C": 24.4, "400 °C": 16.0}, "paths": [{"whole_spin": "singlet", "tries": 192, "path": "The lowest that one search found. A lower one may exist.", "another_search": "Those tries were in two searches, and the other's path is 0.8 powers of ten slower at 300 °C in ωB97M-V.", "stages": [{"saddle_between": "the reactants' complex and an intermediate that of the reacting bonds has only the old Ru–C and the new H–C, by descents on the potential, whose saddle is like this one", "imaginary_mode_cm-1": "1018i", "enthalpy_over_the_free_reactants_at_298_K_kJ_mol": {"ωB97M-V": 32.3, "PW6B95-D3(BJ)": 27.7, "PBE0-D3(BJ)": 20.5, "r²SCAN-D4": 15.5, "range": "16.8 kJ/mol, 70% of their mean size", "signs": "agree"}, "of_which_zero_point_kJ_mol": 1.0, "entropy_at_298_K_J_mol_K": -142.9, "parting": ["Ru–C 2.14 Å, order 0.52; summed over that group's 5 donor atoms, 2.56", "H–Cl 1.75 Å, order 0.41"], "forming": ["Ru–Cl 3.53 Å, order 0.10", "H–C 1.41 Å, order 0.38"], "other_bonds_between_the_two": ["Ru–H 2.00 Å, order 0.18"], "charge_on_the_first_reactants_atoms_e": 0.4, "structure_Å": "Ru 0.00 0.00 0.00; C 0.14 1.37 1.73; H -0.27 2.38 1.64; H 1.16 1.34 2.12; C -0.80 0.34 1.98; C -2.26 0.65 2.23; H -2.45 0.61 3.32; H -2.92 -0.09 1.74; H -2.52 1.66 1.89; C -0.46 -1.06 1.87; H -1.30 -1.76 1.97; C 0.73 -1.60 1.33; C 1.79 -0.72 0.93; H 2.55 -1.19 0.30; H 2.22 -0.01 1.64; C 0.75 -3.07 1.01; H 1.04 -3.63 1.91; H -0.24 -3.42 0.68; H 1.49 -3.30 0.23; C 0.44 -1.13 -1.81; H -0.54 -1.38 -2.22; H 1.12 -1.99 -1.78; C 1.06 0.13 -1.94; C 2.55 0.24 -2.15; H 3.00 1.06 -1.56; H 3.06 -0.70 -1.88; H 2.75 0.42 -3.21; C 0.36 1.35 -1.68; H 0.97 2.26 -1.65; C -0.98 1.47 -1.20; C -1.90 0.36 -1.19; H -2.88 0.61 -0.75; H -2.02 -0.21 -2.12; C -1.45 2.84 -0.78; H -1.96 3.32 -1.63; H -2.18 2.77 0.04; H -0.63 3.49 -0.46; Cl -2.62 -2.36 -0.27; H -1.74 -0.85 -0.48"}, {"saddle_between": "an intermediate that of the reacting bonds has only the old Ru–C and the new H–C and the products' complex, by descents on the potential, whose saddle is like this one", "imaginary_mode_cm-1": "156i", "enthalpy_over_the_free_reactants_at_298_K_kJ_mol": {"ωB97M-V": 43.2, "PW6B95-D3(BJ)": 34.9, "PBE0-D3(BJ)": 41.1, "r²SCAN-D4": 32.8, "range": "10.4 kJ/mol, 27% of their mean size", "signs": "agree"}, "of_which_zero_point_kJ_mol": 13.4, "entropy_at_298_K_J_mol_K": -140.6, "parting": ["Ru–C 2.19 Å, order 0.45; summed over that group's 5 donor atoms, 2.09", "H–Cl 2.23 Å, order 0.14"], "forming": ["Ru–Cl 3.29 Å, order 0.22", "H–C 1.13 Å, order 0.83"], "charge_on_the_first_reactants_atoms_e": 0.52, "structure_Å": "Ru 0.00 0.00 0.00; C 1.29 1.18 1.30; H 1.54 2.20 1.01; H 2.15 0.59 1.60; C 0.01 1.01 1.88; C -0.92 2.17 2.14; H -0.88 2.45 3.20; H -1.95 1.91 1.87; H -0.60 3.05 1.56; C -0.54 -0.31 2.13; H -1.57 -0.33 2.50; C -0.06 -1.52 1.59; C 1.17 -1.52 0.83; H 1.33 -2.42 0.23; H 2.10 -1.17 1.30; C -0.97 -2.73 1.65; H -0.87 -3.22 2.64; H -2.01 -2.43 1.50; H -0.68 -3.47 0.89; C -0.83 -1.34 -1.58; H -1.76 -0.77 -1.61; H -0.97 -2.41 -1.45; C 0.42 -0.90 -2.03; C 1.49 -1.91 -2.38; H 2.47 -1.65 -1.96; H 1.21 -2.92 -2.05; H 1.59 -1.94 -3.48; C 0.85 0.47 -1.96; H 1.92 0.63 -2.11; C 0.10 1.58 -1.52; C -1.40 1.65 -1.53; H -1.74 2.69 -1.42; H -1.84 1.22 -2.45; C 0.82 2.90 -1.41; H 0.63 3.49 -2.33; H 0.42 3.50 -0.57; H 1.90 2.78 -1.28; Cl -3.24 -0.22 0.52; H -1.90 1.09 -0.69"}], "lowest_complexes_found": [{"what": "the products' complex", "enthalpy_over_the_free_reactants_at_298_K_kJ_mol": {"ωB97M-V": -59.8, "PW6B95-D3(BJ)": -58.9, "PBE0-D3(BJ)": -58.8, "r²SCAN-D4": -66.7, "range": "7.9 kJ/mol, 13% of their mean size", "signs": "agree"}, "entropy_at_298_K_J_mol_K": -133.8, "parting": ["Ru–C 2.16 Å, order 0.72; summed over that group's 5 donor atoms, 2.24", "H–Cl 2.58 Å, order 0.00"], "forming": ["Ru–Cl 2.40 Å, order 0.86", "H–C 1.10 Å, order 0.95"], "charge_on_the_first_reactants_atoms_e": 0.3}, {"what": "an intermediate that of the reacting bonds has only the old Ru–C and the new H–C", "enthalpy_over_the_free_reactants_at_298_K_kJ_mol": {"ωB97M-V": 34.2, "PW6B95-D3(BJ)": 31.0, "PBE0-D3(BJ)": 31.6, "r²SCAN-D4": 28.6, "range": "5.6 kJ/mol, 18% of their mean size", "signs": "agree"}, "entropy_at_298_K_J_mol_K": -136.7, "parting": ["Ru–C 2.14 Å, order 0.55; summed over that group's 5 donor atoms, 2.33", "H–Cl 2.17 Å, order 0.22"], "forming": ["Ru–Cl 3.62 Å, order 0.11", "H–C 1.20 Å, order 0.66"], "other_bonds_between_the_two": ["Ru–H 1.91 Å, order 0.21"], "charge_on_the_first_reactants_atoms_e": 0.56}]}], "rates": {"°C": [100, 200, 300, 400], "log10_rate_constant_cm3_per_molecule_and_s": {"ωB97M-V": [-19.9, -18.5, -17.5, -16.9], "PW6B95-D3(BJ)": [-18.7, -17.6, -16.8, -16.3], "PBE0-D3(BJ)": [-19.5, -18.2, -17.3, -16.7], "r²SCAN-D4": [-18.4, -17.3, -16.5, -16.0], "range": [1.5, 1.2, 1.0, 0.9]}, "ωB97M-V_log10_chance_per_collision": [-10.4, -9.1, -8.2, -7.6], "ωB97M-V_limited_at_300_°C_by": "a saddle", "ωB97M-V_tunnelling_factor_at_the_highest_saddle": [1.0, 1.0, 1.0, 1.0]}, "run_times": ["search over shapes, conformers and spins, with the learned potential OrbMol-v2 (37 atoms): 268 s on 16 vCPUs (AMD EPYC).", "ωB97X-D3(BJ) relaxations and vibrations, and single points in four functionals, in PySCF (37 atoms): 5,352 s on 16 vCPUs (AMD EPYC).", "search over shapes, conformers and spins, with the learned potential OrbMol-v2, 3 runs (2 to 20 atoms): 10 to 126 s each on 4 vCPUs (AMD EPYC).", "ωB97X-D3(BJ) relaxations and vibrations, and single points in four functionals, in PySCF (2 atoms): 8 s on 4 vCPUs (AMD EPYC).", "ωB97X-D3(BJ) relaxations and vibrations, and single points in four functionals, in PySCF, 2 runs (19 to 20 atoms): 554 to 3,790 s each on 8 vCPUs (AMD EPYC).", "search for a reaction's path, with the learned potential OrbMol-v2, 2 runs (39 atoms): 3,556 to 3,589 s each on 16 vCPUs (AMD EPYC).", "ωB97X-D3(BJ) saddle search and vibrations, and single points in four functionals, in PySCF, 4 runs (39 atoms): 7,559 to 11,168 s each on 16 vCPUs (AMD EPYC, Intel Xeon).", "ωB97X-D3(BJ) relaxation of a complex, its vibrations, and single points in four functionals, in PySCF, 4 runs (39 atoms): 8,584 to 13,780 s each on 16 vCPUs (AMD EPYC, Intel Xeon)."]}